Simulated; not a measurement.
{"series": "O replaced by 2 Cl (1/2 for each (1×1) cell), on bare (100) faces of the class: oxide", "what_changes": "the material, and with it the slab's cell and thickness", "about": "These values are gathered from the members' own records, and the series may have further members that aren't given here. A pair of members is compared in the methods that have both. The methods disagree on it if two put it in opposite orders, each by more than any stated margin, and it's otherwise too close to tell if one is within that margin. Signs are counted likewise. A percentage is null where the mean size is within the margin. Agreement between methods doesn't show that they're right.", "quantities": [{"quantity": "the mean energy of O(surface) + 2 HCl(g) → 2 Cl(surface) + H₂O(g), in eV", "methods_and_checks": ["r²SCAN+rVV10, on the lowest structures that a search on learned potentials and DFT's relaxations found. A mean or a change counts from the starting surface. RPBE, rev-vdW-DF2 and HSE06 are single points on the r²SCAN+rVV10 structures and lattice, and of those only rev-vdW-DF2 has dispersion. The cell keeps the untreated lattice, so a modified layer can be strained. Energies have no zero-point, thermal or spin–orbit terms, and none is a barrier. These values haven't been checked against measurements."], "members": [{"member": "bare MgO(100), at 5.7 per nm²", "note": "Back bonds broken in the cell, besides those of the atoms that were exchanged: 6. Added atoms that lie beneath a neighbour: 6. Atoms other than H, N, O, S and halogens that lie over 1.2 Å from the starting places that they best match: 6 Mg (up to 5.4 Å; 6 lifted by over 1.5 Å, and at most 2.5). New bonds among the surface's own atoms: 2 Mg–O.", "r²SCAN+rVV10": -1.16, "RPBE": -0.63, "rev-vdW-DF2": -0.98, "HSE06": -0.96}, {"member": "bare NiO(100), at 5.8 per nm²", "note": "Back bonds broken in the cell, besides those of the atoms that were exchanged: 7. Added atoms that lie beneath a neighbour: 5. Atoms other than H, N, O, S and halogens that lie over 1.2 Å from the starting places that they best match: 6 Ni (up to 5.1 Å; 5 lifted by over 1.5 Å, and at most 2.7). New bonds among the surface's own atoms: 1 Ni–O.", "r²SCAN+rVV10": -1.51, "RPBE": -1.12, "rev-vdW-DF2": -1.62, "HSE06": -1.21}], "agreement": {"margin": 0.03, "all methods": {"on_each_member's_sign": {"agree": 2, "disagree": 0}, "on_each_pair's_order": {"agree": 1, "disagree": 0}}, "RPBE against r²SCAN+rVV10": {"on_each_member's_sign": {"agree": 2, "disagree": 0}, "on_each_pair's_order": {"agree": 1, "disagree": 0}, "mean_difference": 0.46, "mean_absolute_difference_as_percent_of_the_mean_size": 34.5, "mean_absolute_difference_in_changes_between_members_as_percent_of_their_mean_size": 40.0}, "rev-vdW-DF2 against r²SCAN+rVV10": {"on_each_member's_sign": {"agree": 2, "disagree": 0}, "on_each_pair's_order": {"agree": 1, "disagree": 0}, "mean_difference": 0.035, "mean_absolute_difference_as_percent_of_the_mean_size": 10.9, "mean_absolute_difference_in_changes_between_members_as_percent_of_their_mean_size": 82.9}, "HSE06 against r²SCAN+rVV10": {"on_each_member's_sign": {"agree": 2, "disagree": 0}, "on_each_pair's_order": {"agree": 1, "disagree": 0}, "mean_difference": 0.25, "mean_absolute_difference_as_percent_of_the_mean_size": 18.7, "mean_absolute_difference_in_changes_between_members_as_percent_of_their_mean_size": 28.6}}}, {"quantity": "the rise of the vacuum level over the slab's inside, in eV", "methods_and_checks": ["r²SCAN+rVV10, on the lowest structures that a search on learned potentials and DFT's relaxations found. A mean or a change counts from the starting surface. RPBE, rev-vdW-DF2 and HSE06 are single points on the r²SCAN+rVV10 structures and lattice, and of those only rev-vdW-DF2 has dispersion. The cell keeps the untreated lattice, so a modified layer can be strained. Energies have no zero-point, thermal or spin–orbit terms, and none is a barrier. These values haven't been checked against measurements. A rebuilt layer's shift of levels depends on the structure that its search ended in, which all the methods share. In 76 such layers a second search moved it by a mean 22% (0.24 eV) in r²SCAN+rVV10, and by up to 2 eV, with a change of sign. It moved 78 plain overlayers' shifts by a mean 4%, and seven of those by 0.05 to 0.5 eV."], "members": [{"member": "bare MgO(100), at 5.7 per nm²", "r²SCAN+rVV10": 2.18, "RPBE": 2.16, "rev-vdW-DF2": 2.06, "HSE06": 2.31}, {"member": "bare NiO(100), at 5.8 per nm²", "r²SCAN+rVV10": 1.22, "RPBE": 1.5, "rev-vdW-DF2": 1.37, "HSE06": 1.14}], "agreement": {"margin": 0.03, "all methods": {"on_each_member's_sign": {"agree": 2, "disagree": 0}, "on_each_pair's_order": {"agree": 1, "disagree": 0}}, "RPBE against r²SCAN+rVV10": {"on_each_member's_sign": {"agree": 2, "disagree": 0}, "on_each_pair's_order": {"agree": 1, "disagree": 0}, "mean_difference": 0.13, "mean_absolute_difference_as_percent_of_the_mean_size": 8.8, "mean_absolute_difference_in_changes_between_members_as_percent_of_their_mean_size": 31.2}, "rev-vdW-DF2 against r²SCAN+rVV10": {"on_each_member's_sign": {"agree": 2, "disagree": 0}, "on_each_pair's_order": {"agree": 1, "disagree": 0}, "mean_difference": 0.015, "mean_absolute_difference_as_percent_of_the_mean_size": 7.9, "mean_absolute_difference_in_changes_between_members_as_percent_of_their_mean_size": 28.1}, "HSE06 against r²SCAN+rVV10": {"on_each_member's_sign": {"agree": 2, "disagree": 0}, "on_each_pair's_order": {"agree": 1, "disagree": 0}, "mean_difference": 0.025, "mean_absolute_difference_as_percent_of_the_mean_size": 6.2, "mean_absolute_difference_in_changes_between_members_as_percent_of_their_mean_size": 21.9}}}]}